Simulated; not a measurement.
{"formula": "Sc3Ge5", "space_group": "Fdd2", "property": "Bader charges", "method": {"name": "r²SCAN, with Bader's analysis of the density", "program": "our DFT code", "known_error": "In our tests on over 100 crystals, our DFT code's and VASP's mean charges of an element differed by 0.01 e in the median, and by about 0.3 e at most, in perchlorates, where our DFT code's match a calculation with all the electrons."}, "notes": ["Sites are numbered by element in the order of the structure's list, and are given only where an element's atoms differ by 0.05 e or more.", "A Bader charge is not an oxidation state: in a salt it's usually smaller, and in an alloy it also counts how the atoms share the space.", "Our own script averages the atoms' charges, and gives any maximum of the density on a bond between two like atoms of a non-metal or metalloid to those atoms.", "Electrons between the atoms, as in an electride, count as an atom's unless the density has a maximum there."], "values": {"mean_charges_e": {"Sc": 1.51, "Ge": -0.9}, "charges_of_unlike_sites_e": {"Ge1": -0.82, "Ge2": -1.04, "Ge3": -0.81}, "mean_basin_volumes_Å3": {"Sc": 11.8, "Ge": 22.8}}, "structure": {"cell": {"a": 5.472, "b": 16.42, "c": 13.307}, "sites": [["Sc", "8a", 0, 0, 0], ["Sc", "16b", 0.0088, 0.1689, 0.5071], ["Ge", "8a", 0, 0, 0.4584], ["Ge", "16b", 0.0092, 0.3362, 0.5872], ["Ge", "16b", 0.0614, 0.1856, 0.9017]], "relaxed_in": "r²SCAN", "starting_structure": "a guess, made by putting other elements into another crystal's structure, and relaxing or resizing it with learned potentials"}, "ground_state": {"method": "r²SCAN", "program": "our DFT code", "energy_above_hull_meV_per_atom": 61, "magnetic_order": "none"}, "run_times": {"this_property": ["Our DFT code, r²SCAN single point with Bader charges (16 atoms, 324 k-points): 33 s on 16 vCPUs (AMD EPYC)."]}}